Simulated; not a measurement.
{"material": "P4/nmm CuMnAs(100) on P-3m1 Tm₂O₂S(0001)", "family": "metals on semiconductors and insulators", "design": {"substrate": "Tm2O2S", "film": "CuMnAs", "fit": 1}, "method": "One abrupt interface between two stoichiometric slabs in vacuum, at 0 K, with the film strained to the substrate. Indices are on the axes of each space group's standard setting. Each crystal was relaxed beforehand in r²SCAN+rVV10 in VASP. The learned potential PET-MAD ranked its faces and endings, and with D3 chose the arrangement, and but for magnetic metals and some other magnets set the film's thinning and inner displacements and each slab's far face, which DFT holds as they are. r²SCAN+rVV10 in our DFT code (PAW, 480 eV, dipole correction) relaxed up to 6 Å on each side of the interface, and the same atoms of each slab alone, for up to three pairs of endings. The values are those of the pair with the highest work of separation less the cost of its two cuts, which is the potential's less what the bare slabs gain in DFT. Band edges are those of the unstrained bulk crystals in HSE06, plus any spin–orbit shift from r²SCAN in VASP, lined up by the atoms' potentials in each slab's middle, and followed to the interface along any field there.", "check_against_measurements": {"summary": "The barriers were compared with published measurements on 249 pairs, whatever face was measured and with a pair's two barriers related by its measured gap, and were 0.45 eV off for electrons and 0.53 for holes (root mean square), with the largest misses on wide gaps. Their differences between two substrates under one metal beat predicting none, though for electrons only narrowly without the gaps of over 5 eV, but those between two metals on one substrate didn't: they were 0.44 eV off against 0.38, though 70% of those measured at 0.2 eV or more had the right sign. The works were compared with those of 62 pairs, mostly from liquid drops on ceramics or glass and then raised by 28% (the median by which the solid metals' calculated surface energies exceed their liquids' measured surface tensions), and were 0.76 J/m² too high on average, most of all on nitrides, SiC and diamond, and their differences were worse than predicting none (1.04 against 0.54 J/m²). The dipole is unchecked. Where two metals' barriers were calculated to differ by 0.65 eV or more, the measured difference was typically a third of that, so a ranking of metals is the calculation's, and may not hold in real contacts. The 25 electron barriers that were calculated at 0.6 eV or less, with 1.5 eV or more for holes, were 0.5 eV too low on average. About a fifth of the library was added after this comparison: most of its magnets, ordered alloys and semimetals, every crystal of over 24 atoms, and those with Pr, Nd or a noble gas. Eleven electron barriers with those metals, seven of them Cr's, were then 0.77 eV off, or 0.43 without Cr on BN, which was 2.2 eV too low. Three more were stopped unfinished.", "properties": {"electron barrier": {"bar": "missed, with an error in a change of substrate of 0.63 eV, against a bar of 0.40 and 1.31 for predicting no change", "least_change_taken_as_resolved": "0.65 eV"}, "hole barrier": {"bar": "missed, with an error in a change of substrate of 0.80 eV, against a bar of 0.40 and 1.71 for predicting no change", "least_change_taken_as_resolved": "0.8 eV"}}, "failed": {"a barrier's change between two metals on one substrate": "an error of 0.44 eV, against a bar of 0.40 and 0.38 for predicting no change", "work of separation": "an error in a change of 1.04 J/m², against a bar of 0.45 and 0.54 for predicting no change"}}, "known_limit": "Against measurements of liquid metals on crystals with a gap, this method's works of separation did worse than predicting no change. They are those of ideal, clean faces, and can be many times the measured ones, above all on diamond, SiC and nitrides. Where our DFT code holds a lanthanide's 4f shell in the core, it uses pslibrary's PAW files with an added f projector. That projector was set by agreement with VASP, so a repeat in VASP isn't wholly independent.", "warnings": ["r²SCAN often makes a magnetic metal's moments too large, as it may CuMnAs's.", "The 4f electrons of Tm are held in the core, as for a trivalent atom, by pslibrary's PAW files with an added f projector that was set by agreement with VASP.", "Nothing tests how far the two crystals would react in time, or whether this interface could be grown. Other faces, endings or oxygen contents can give very different values."], "caution": "Some of these results are doubtful; see the notes after them.", "substrate": {"formula": "Tm2O2S", "space_group": "P-3m1", "lattice_lengths_A": [3.705, 3.705, 6.474], "face": "(0001)", "cells_in_the_ending": 1, "outer_planes_before_relaxing": "O, Tm at 0.6 Å, S at 2.4 Å", "on_the_relaxed_bare_face": "each element's outermost atom lies at a depth of 0.0 Å for O, 0.6 Å for Tm and 2.4 Å for S", "hse06_gap_eV": 4.13, "r2scan_rvv10_gap_without_spin_orbit_coupling_eV": 3.45, "spin_orbit_coupling_included": true, "bare_ionisation_energy_eV": 5.89, "bare_electron_affinity_eV": 1.76}, "film": {"formula": "CuMnAs", "space_group": "P4/nmm", "lattice_lengths_A": [3.777, 3.777, 6.269], "face": "(100)", "cells_in_the_ending": 1, "outer_planes_before_relaxing": "CuMnAs, CuMnAs at 1.9 Å", "on_the_relaxed_bare_face": "each element's outermost atom lies at a depth of 0.0 Å for As, 0.3 Å for Cu and 0.3 Å for Mn", "space_group_note": "The group is that without the spins. The cell was relaxed in a magnetic order of lower symmetry.", "note": "The lattice lengths are the unstrained crystal's, and the bare levels the strained film's.", "bare_work_function_eV": 4.2}, "fit": "1 cell of CuMnAs(100) on 2 of Tm₂O₂S(0001), with [010] along [11-20], in 23.8 Å² and 51 atoms; the film is strained by +2.4% and −1.9% in the plane and −0.3% along its normal", "values": {"electron_barrier_eV": 1.83, "hole_barrier_eV": 2.3, "work_of_separation_J_per_m2": 1.26, "shortest_distance_across_A": 2.04, "interface_dipole_eV": 0.61}, "standard_errors": {}, "definitions": {"electron_barrier_eV": "The substrate's conduction edge less the Fermi level.", "hole_barrier_eV": "The Fermi level less the substrate's valence edge.", "work_of_separation_J_per_m2": "The energy to part the interface into two relaxed slabs, with the film still strained.", "shortest_distance_across_A": "The shortest distance between an atom of the substrate and one of the film.", "interface_dipole_eV": "How far joining raises the film's levels against the substrate's, from where a common vacuum level puts them."}, "search": ["the learned potential PET-MAD, with D3's dispersion, relaxed 32 placings, and has a work of separation of 1.83 J/m² for this one", "Tm₂O₂S ends, before relaxing and in one cell of its face, in O, Tm at 0.6 Å, S at 2.4 Å", "CuMnAs ends, before relaxing and in one cell of its face, in CuMnAs, CuMnAs at 1.9 Å", "the potential has no spin, and was given Y in place of Tm and Ti in place of Mn", "in the search, magnetic CuMnAs kept its bulk's structure throughout"], "other_endings": [], "bonding": "shortest distance across 2.04 Å (Mn–O, the film's atom first); contacts within 1.17 times their covalent radii and 0.7 Å of both atoms' shortest: Mn–O 4.2 per nm² at 2.04 Å, As–Tm 4.2 per nm² at 2.97 Å, Cu–Tm 4.2 per nm² at 3.20 Å", "magnetism": ["bulk CuMnAs is antiferromagnetic, with 4.0 µB on Mn, which came lowest from 8 collinear starts in VASP's r²SCAN before it was relaxed, by 18 meV for each magnetic atom; longer and non-collinear orders weren't tried, and the real crystal's may differ", "in our DFT code's spheres, which differ from VASP's, its magnetic atoms nearest the interface have 3.6 µB on Mn, against 4.0 µB on Mn at the bare face; inside the slab they have 4.0 µB on Mn", "CuMnAs's cells are counted as magnetic ones, and its slab's moments needn't cancel", "with spins started as in the bulk, the joined cell has −4.7 µB, and its parts −4.9"], "moments_of_the_structures_atoms_bohr_magnetons": [0.0, -0.0, 0.0, -0.0, 0.0, 0.0, 0.0, 0.0, -0.0, 0.0, -0.0, 0.0, 0.0, 0.0, 0.02, 0.0, -0.0, 0.0, -0.0, 0.0, 0.0, -0.0, 0.0, 0.0, 0.0, 0.0, 0.0, 0.0, 0.01, -0.02, -4.15, -0.01, -0.06, 3.91, -0.0, 0.0, -3.95, -0.0, -0.02, 3.95, -0.0, 0.0, -3.91, 0.0, -0.02, 3.83, 0.0, 0.02, -3.65, -0.01, -0.06], "structure": {"cell_A": [[3.705, 0.0, 0.0], [0.0, 6.418, 0.0], [0.0, 0.0, 44.8]], "symbols": "O Tm S Tm O O Tm S Tm O O Tm S Tm O O Tm S Tm O O Tm S Tm O O Tm S Tm O Mn Cu As Mn Cu As Mn Cu As Mn Cu As Mn Cu As Mn Cu As Mn Cu As", "substrate_atoms": 30, "positions_from_the_learned_potential_A": [[3.7, 2.14, 6.54], [1.85, 1.07, 7.16], [3.7, 0.0, 9.06], [3.7, 2.14, 10.95], [1.85, 1.07, 11.57], [0.0, 2.14, 13.24], [1.85, 1.07, 13.8], [0.0, 0.0, 15.64], [0.0, 2.14, 17.47], [1.85, 1.07, 18.04], [3.71, 2.14, 19.82], [1.85, 1.07, 20.36], [3.7, 6.38, 22.26], [0.0, 2.12, 24.09], [1.85, 1.07, 24.56], [1.85, 5.35, 6.54], [3.7, 4.28, 7.16], [1.85, 3.21, 9.06], [1.85, 5.35, 10.95], [3.71, 4.28, 11.57], [1.85, 5.35, 13.24], [3.71, 4.28, 13.8], [1.85, 3.21, 15.64], [1.85, 5.35, 17.47], [3.71, 4.28, 18.04], [1.85, 5.35, 19.79], [3.7, 4.29, 20.34], [1.85, 3.26, 22.29], [1.85, 5.39, 24.15], [0.0, 4.31, 24.97], [0.0, 4.38, 38.26], [1.85, 0.14, 38.26], [0.0, 1.84, 38.26], [1.85, 2.32, 36.38], [0.0, 0.14, 36.38], [1.85, 4.87, 36.38], [0.0, 4.38, 34.5], [1.85, 0.14, 34.5], [0.0, 1.84, 34.5], [1.85, 2.32, 32.61], [0.0, 0.14, 32.61], [1.85, 4.87, 32.61], [0.0, 4.38, 30.73], [1.85, 0.14, 30.73], [0.0, 1.84, 30.73], [1.85, 2.32, 28.85], [0.0, 0.14, 28.85], [1.85, 4.87, 28.85], [0.0, 4.38, 26.96], [1.85, 0.14, 26.96], [0.0, 1.84, 26.96]], "relaxed_positions_A": [[3.7, 2.14, 6.54], [1.85, 1.07, 7.16], [3.7, 0.0, 9.06], [3.7, 2.14, 10.95], [1.85, 1.07, 11.57], [0.0, 2.14, 13.24], [1.85, 1.07, 13.8], [0.0, 0.0, 15.64], [0.0, 2.14, 17.47], [1.85, 1.07, 18.04], [3.7, 2.14, 19.73], [1.85, 1.07, 20.29], [3.7, 6.4, 22.13], [-0.0, 2.1, 24.05], [1.85, 1.04, 24.45], [1.85, 5.35, 6.54], [3.7, 4.28, 7.16], [1.85, 3.21, 9.06], [1.85, 5.35, 10.95], [3.71, 4.28, 11.57], [1.85, 5.35, 13.24], [3.71, 4.28, 13.8], [1.85, 3.21, 15.64], [1.85, 5.35, 17.47], [3.71, 4.28, 18.04], [1.85, 5.35, 19.72], [3.7, 4.28, 20.29], [1.85, 3.22, 22.17], [1.85, 5.37, 23.97], [-0.0, 4.32, 24.69], [-0.0, 4.38, 38.13], [1.85, 0.14, 38.13], [-0.0, 1.83, 38.13], [1.85, 2.32, 36.25], [-0.0, 0.14, 36.25], [1.85, 4.86, 36.25], [-0.0, 4.38, 34.36], [1.85, 0.14, 34.36], [-0.0, 1.83, 34.36], [1.85, 2.32, 32.48], [-0.0, 0.14, 32.48], [1.85, 4.86, 32.48], [-0.0, 4.36, 30.58], [1.85, 0.13, 30.61], [-0.0, 1.85, 30.63], [1.85, 2.34, 28.71], [-0.0, 0.11, 28.8], [1.85, 4.85, 28.71], [-0.0, 4.53, 26.72], [1.85, 0.16, 26.94], [-0.0, 1.86, 27.02]], "largest_force_eV_per_A": 0.078}, "notes_on_the_results": {"warnings": ["The slab of Tm₂O₂S carries a field, by which its levels are put 0.15 eV higher at the interface than in its middle. The values are less sure for that."]}, "run_times": ["structure search with the learned potential PET-MAD and D3 (51 atoms): 59 s on 16 vCPUs (AMD EPYC).", "r²SCAN+rVV10 potentials and edges of a bulk crystal in our DFT code (5 atoms): 8 s on 16 vCPUs (Intel Xeon).", "HSE06 band edges of a bulk crystal in our DFT code (5 atoms): 21 s on 16 vCPUs (AMD EPYC).", "r²SCAN+rVV10 relaxation of a slab in our DFT code (51 atoms): 1,824 s on 16 vCPUs (Intel Xeon).", "r²SCAN+rVV10 single point of a slab in our DFT code, 3 runs (21 to 51 atoms): 48 to 397 s each on 16 vCPUs (Intel Xeon).", "r²SCAN+rVV10 relaxation of a slab in our DFT code, 2 runs (21 to 30 atoms): 37 to 150 s each on 16 vCPUs (AMD EPYC)."]}